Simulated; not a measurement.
{"series": "Thermal ALD on Ti₅Si₃(0001) with SiH3N(CH3)2", "what_changes": "the metal's precursor", "about": "These values are gathered from the members' own records, and the series may have further members that aren't given here. A pair of members is compared in the methods that have both. The methods disagree on it if two put it in opposite orders, each by more than any stated margin, and it's otherwise too close to tell if one is within that margin. Signs are counted likewise. A percentage is null where the mean size is within the margin. Agreement between methods doesn't show that they're right.", "quantities": [{"quantity": "the lowest temperature at which the precursor by itself goes on depositing its metal, or a carbide, nitride, oxide or phosphide of it, in K", "methods_and_checks": ["Our own mean-field simulations of thermal ALD on one face of the film, every 25 °C from 50 to 650 °C, with rate constants from plane-wave DFT: rev-vdW-DF2's structures and vibrations, and each functional's single points. Doses are 10 Pa of the precursor for 2 s and 100 Pa of each co-reactant for 10 s. optB88-vdW is close kin to rev-vdW-DF2, and RPBE has no dispersion, which can give a molecule a false barrier to landing. The model has only the film's own surface and buries free carbon only where a quantity says so, so it can miss the decomposition that ends a real window. It assumes that by-products never return, so that an uphill cycle can run, that a dose of Si or B limits itself, and that just one layer of a compound film can react in a cycle, and mixes freely. It also assumes that H and a co-reactant's own species don't crowd the precursor's, though in DFT's layers they do. Many windows rest on that, so a note gives rev-vdW-DF2's value with shared crowding where it differs. Each cycle has its own list of steps, whose choice can change a carbon-bearing precursor's growth hundreds of times, and decide whether there is any. A full layer can jam, since a step's products need their whole size in it, which can give a false lack of growth. Growth can be very sensitive to those sizes: making one residue 7% smaller cut one cycle's a hundredfold, and giving fragments that differ only in H their own sizes, in place of one, moved some onsets by over 200 K, in several functionals alike. Growth counts as the film's where it's near its composition, the precursor doesn't go on depositing with its residues, and no one foreign solid stays favoured, with over one atom a nm² of its foreign elements on the face, through all the doses (in unlimited growth, the precursor's) of the last cycle, or of most of the last ones where they swing. One usually is after some dose, so a real film may be impure. Growth doesn't count as self-limited where a longer dose of the precursor, or of a co-reactant with Al or Zn, was found to raise the deposit steeply, to several layers. All four functionals put every checked deposition from a halide, a carbonyl or RuO4 too far uphill, by about half of its enthalpy's mean size, so a lack of growth, or etching, may be false even where they agree. This model missed our pass mark against published processes (70% of each outcome right, and temperatures within 50 K, better than guessing their median and 75% in order). So did an earlier version, whose cases guided its changes. It ran at its own doses, on flat faces, and is fitted to no case, but wasn't built blind to any. Growth counted, self-limited or not, at any temperature that the paper tried, unless one foreign solid stayed favoured. The figures are rev-vdW-DF2's. Its new cases are too few for a pass. Of 6 processes that grew the metal, it grew it in 3, but all of those are just old cases with one more dose. In 6 that grew an oxide or a nitride, it grew no metal, but nothing else either. For 7 precursors, its temperatures of decomposition were a mean 219 K from the published ones (42% of the absolute temperature; +162 K with its sign), or 120 K (23%; +40 K) if their carbon can become graphite, against 85 K for guessing their median. Many of the published ones are only upper bounds, and one is disputed. On the old cases, which are no test of the changes, it grew the metal in 19 of the 24 that did (RPBE in 4, and rev-vdW-DF2 in 2 if every adsorbate crowds every other), and wrongly in 3 of the 11 that didn't. It was off by 78 K (16%; +58 K) in 18 lowest reported temperatures of growth, against 47 K for guessing, and by 267 K (50%; +255 K) in 8 of decomposition, or 126 K (24%; +37 K) with graphite, against 86 K. Temperatures outside 50 to 650 °C count as those ends, and without graphite 9 of the 15 precursors didn't decompose below 650 °C. Most of the processes that grew the metal burn the ligands of Ru, Rh or Ir, and none confirms the model's growth from a chloride, or of a silicide or an aluminide. The model also missed our pass mark on published processes for Co, Cu, Ni, Pt, W and four nitrides, with no silicide or aluminide among them. They were listed beforehand, but the model was then changed after runs on closely related cycles, and a few weren't calculated. In rev-vdW-DF2 it grew the metal in 13 of 15 that did (7 if every adsorbate crowds every other, and 4 in RPBE), though two of those were only a Cu precursor's own decomposition. The count stayed at 13 until more of nitrogen's steps were added, which made it 14, but that came after these results had been seen, so the gain is no test. It grew the metal in just 2 of 12 more that had been set aside as poorer tests. It grew a conducting nitride in 2 of 10 that did, and only from 450 °C. Of 28 that gave an oxide, another nitride or nothing, it wrongly grew the conductor in 11 (4 with that crowding), and nothing in 14. With O₂ or O₃ as the only co-reactant, all 12 processes of Co, Cu, Ni and W really gave oxides, but it gave the metal in 7. It was off by a mean 122 K (23% of the absolute temperature; +89 K with its sign) in 11 lowest reported temperatures of growth, most of all on the nitrides, against 79 K for guessing their median. In 11 temperatures of decomposition, many only bounds and none on Cu or Ni, it was off by 264 K (51%; +264 K), or 135 K (26%; +84 K) with graphite, against 66 K. Those figures count as 650 °C the 2 that didn't grow below that, and the 7 that didn't decompose (1 with graphite)."], "members": [{"member": "Ti(C6H6)2", "note": "No temperature can be given in rev-vdW-DF2, r²SCAN+rVV10 and optB88-vdW. With shared crowding, 523 K. Any metal from the precursor by itself grows at this compound face's rates, though it would soon cover the face, so such growth may be false. The precursor's carbon has no sink in the model's main runs, so any that stays shuts the face, and limits the growth by assumption. A lack of deposition by the precursor alone, or a window's upper end, is therefore no sign that it's stable. In the other limit, if its carbon can also become graphite with no barrier, which may be too easy, the precursor alone still stops up to 650 °C in rev-vdW-DF2. Other residues, or fragments that don't reach bare C, can still shut the face, so that is no sign of stability either.", "RPBE": 398.0}, {"member": "Ti(CH3)2Cp2", "note": "No temperature can be given in rev-vdW-DF2, r²SCAN+rVV10, optB88-vdW and RPBE. The precursor's carbon has no sink in the model's main runs, so any that stays shuts the face, and limits the growth by assumption. A lack of deposition by the precursor alone, or a window's upper end, is therefore no sign that it's stable. In the other limit, if its carbon can also become graphite with no barrier, which may be too easy, the precursor alone still stops up to 650 °C in rev-vdW-DF2. Other residues, or fragments that don't reach bare C, can still shut the face, so that is no sign of stability either."}, {"member": "Ti(CH3)Cl3", "note": "With shared crowding, 548 K. Any metal from the precursor by itself grows at this compound face's rates, though it would soon cover the face, so such growth may be false. The precursor's carbon has no sink in the model's main runs, so any that stays shuts the face, and limits the growth by assumption. A lack of deposition by the precursor alone, or a window's upper end, is therefore no sign that it's stable. In the other limit, if its carbon can also become graphite with no barrier, which may be too easy, the precursor alone first goes on depositing at 425 °C in rev-vdW-DF2. Only bare C atoms and chains become graphite, so any other fragments can jam the face, and delay that by over 100 K. TiCl3 leaves as fast as its vapour pressure in the model allows at 200 °C in r²SCAN+rVV10. That rate is an upper bound, and the pressure can be several powers of ten off, so any etching, onset or end of growth there is unsure. Near or below the simulated amounts of C*, DFT's layers rebuild the face or react, so their saturation is unsure, and a real face may go on reacting.", "rev-vdW-DF2": 798.0, "r²SCAN+rVV10": 773.0, "optB88-vdW": 648.0, "RPBE": 598.0}, {"member": "Ti(CH3CH(CH3)O)4", "note": "No temperature can be given in rev-vdW-DF2, r²SCAN+rVV10, optB88-vdW and RPBE. The precursor's carbon has no sink in the model's main runs, so any that stays shuts the face, and limits the growth by assumption. A lack of deposition by the precursor alone, or a window's upper end, is therefore no sign that it's stable. In the other limit, if its carbon can also become graphite with no barrier, which may be too easy, the precursor alone still stops up to 650 °C in rev-vdW-DF2. Other residues, or fragments that don't reach bare C, can still shut the face, so that is no sign of stability either."}, {"member": "Ti(N(CH3)2)2Cl2", "note": "With shared crowding, 598 K. Any metal from the precursor by itself grows at this compound face's rates, though it would soon cover the face, so such growth may be false. The precursor's carbon has no sink in the model's main runs, so any that stays shuts the face, and limits the growth by assumption. A lack of deposition by the precursor alone, or a window's upper end, is therefore no sign that it's stable. In the other limit, if its carbon can also become graphite with no barrier, which may be too easy, the precursor alone first goes on depositing at 300 °C in rev-vdW-DF2. Only bare C atoms and chains become graphite, so any other fragments can jam the face, and delay that by over 100 K. Near or below the simulated amounts of C*, DFT's layers rebuild the face or react, so their saturation is unsure, and a real face may go on reacting.", "rev-vdW-DF2": 573.0, "r²SCAN+rVV10": 623.0, "optB88-vdW": 598.0, "RPBE": 673.0}, {"member": "Ti(N(CH3)2)4", "note": "No temperature can be given in rev-vdW-DF2, r²SCAN+rVV10, optB88-vdW and RPBE. The precursor's carbon has no sink in the model's main runs, so any that stays shuts the face, and limits the growth by assumption. A lack of deposition by the precursor alone, or a window's upper end, is therefore no sign that it's stable. In the other limit, if its carbon can also become graphite with no barrier, which may be too easy, the precursor alone still stops up to 650 °C in rev-vdW-DF2. Other residues, or fragments that don't reach bare C, can still shut the face, so that is no sign of stability either. Near or below the simulated amounts of C*, DFT's layers rebuild the face or react, so their saturation is unsure, and a real face may go on reacting."}, {"member": "TiCl4", "note": "None up to 923 K in rev-vdW-DF2, r²SCAN+rVV10, optB88-vdW and RPBE."}, {"member": "TiCpCl3", "note": "No temperature can be given in rev-vdW-DF2, r²SCAN+rVV10, optB88-vdW and RPBE. The precursor's carbon has no sink in the model's main runs, so any that stays shuts the face, and limits the growth by assumption. A lack of deposition by the precursor alone, or a window's upper end, is therefore no sign that it's stable. In the other limit, if its carbon can also become graphite with no barrier, which may be too easy, the precursor alone still stops up to 650 °C in rev-vdW-DF2. Other residues, or fragments that don't reach bare C, can still shut the face, so that is no sign of stability either."}, {"member": "TiF4", "note": "None up to 923 K in rev-vdW-DF2, r²SCAN+rVV10, optB88-vdW and RPBE. TiF3 leaves as fast as its vapour pressure in the model allows at 375 to 400 °C in r²SCAN+rVV10; 325 to 350 °C in optB88-vdW. That rate is an upper bound, and the pressure can be several powers of ten off, so any etching, onset or end of growth there is unsure."}, {"member": "TiI4", "note": "None up to 923 K in rev-vdW-DF2, r²SCAN+rVV10, optB88-vdW and RPBE."}], "agreement": {"margin": 25.0, "all methods but RPBE": {"on_each_member's_sign": {"agree": 2, "disagree": 0}, "on_each_pair's_order": {"agree": 1, "disagree": 0}}, "all methods": {"on_each_member's_sign": {"agree": 2, "disagree": 0}, "on_each_pair's_order": {"agree": 0, "disagree": 1}}, "r²SCAN+rVV10 against rev-vdW-DF2": {"on_each_member's_sign": {"agree": 2, "disagree": 0}, "on_each_pair's_order": {"agree": 1, "disagree": 0}, "mean_difference": 12.5, "mean_absolute_difference_as_percent_of_the_mean_size": 5.5, "mean_absolute_difference_in_changes_between_members_as_percent_of_their_mean_size": 33.3}, "optB88-vdW against rev-vdW-DF2": {"on_each_member's_sign": {"agree": 2, "disagree": 0}, "on_each_pair's_order": {"agree": 1, "disagree": 0}, "mean_difference": -62.5, "mean_absolute_difference_as_percent_of_the_mean_size": 12.8, "mean_absolute_difference_in_changes_between_members_as_percent_of_their_mean_size": 77.8}, "RPBE against rev-vdW-DF2": {"on_each_member's_sign": {"agree": 2, "disagree": 0}, "on_each_pair's_order": {"agree": 0, "disagree": 1}, "mean_absolute_difference_as_percent_of_the_mean_size": 21.9, "mean_absolute_difference_in_changes_between_members_as_percent_of_their_mean_size": 133.3}}}, {"quantity": "the lowest temperature at which one dose of the precursor by itself leaves a C atom a nm² in broken ligands, in K", "methods_and_checks": ["Our own mean-field simulations of thermal ALD on one face of the film, every 25 °C from 50 to 650 °C, with rate constants from plane-wave DFT: rev-vdW-DF2's structures and vibrations, and each functional's single points. Doses are 10 Pa of the precursor for 2 s and 100 Pa of each co-reactant for 10 s. optB88-vdW is close kin to rev-vdW-DF2, and RPBE has no dispersion, which can give a molecule a false barrier to landing. The model has only the film's own surface and buries free carbon only where a quantity says so, so it can miss the decomposition that ends a real window. It assumes that by-products never return, so that an uphill cycle can run, that a dose of Si or B limits itself, and that just one layer of a compound film can react in a cycle, and mixes freely. It also assumes that H and a co-reactant's own species don't crowd the precursor's, though in DFT's layers they do. Many windows rest on that, so a note gives rev-vdW-DF2's value with shared crowding where it differs. Each cycle has its own list of steps, whose choice can change a carbon-bearing precursor's growth hundreds of times, and decide whether there is any. A full layer can jam, since a step's products need their whole size in it, which can give a false lack of growth. Growth can be very sensitive to those sizes: making one residue 7% smaller cut one cycle's a hundredfold, and giving fragments that differ only in H their own sizes, in place of one, moved some onsets by over 200 K, in several functionals alike. Growth counts as the film's where it's near its composition, the precursor doesn't go on depositing with its residues, and no one foreign solid stays favoured, with over one atom a nm² of its foreign elements on the face, through all the doses (in unlimited growth, the precursor's) of the last cycle, or of most of the last ones where they swing. One usually is after some dose, so a real film may be impure. Growth doesn't count as self-limited where a longer dose of the precursor, or of a co-reactant with Al or Zn, was found to raise the deposit steeply, to several layers. All four functionals put every checked deposition from a halide, a carbonyl or RuO4 too far uphill, by about half of its enthalpy's mean size, so a lack of growth, or etching, may be false even where they agree. This model missed our pass mark against published processes (70% of each outcome right, and temperatures within 50 K, better than guessing their median and 75% in order). So did an earlier version, whose cases guided its changes. It ran at its own doses, on flat faces, and is fitted to no case, but wasn't built blind to any. Growth counted, self-limited or not, at any temperature that the paper tried, unless one foreign solid stayed favoured. The figures are rev-vdW-DF2's. Its new cases are too few for a pass. Of 6 processes that grew the metal, it grew it in 3, but all of those are just old cases with one more dose. In 6 that grew an oxide or a nitride, it grew no metal, but nothing else either. For 7 precursors, its temperatures of decomposition were a mean 219 K from the published ones (42% of the absolute temperature; +162 K with its sign), or 120 K (23%; +40 K) if their carbon can become graphite, against 85 K for guessing their median. Many of the published ones are only upper bounds, and one is disputed. On the old cases, which are no test of the changes, it grew the metal in 19 of the 24 that did (RPBE in 4, and rev-vdW-DF2 in 2 if every adsorbate crowds every other), and wrongly in 3 of the 11 that didn't. It was off by 78 K (16%; +58 K) in 18 lowest reported temperatures of growth, against 47 K for guessing, and by 267 K (50%; +255 K) in 8 of decomposition, or 126 K (24%; +37 K) with graphite, against 86 K. Temperatures outside 50 to 650 °C count as those ends, and without graphite 9 of the 15 precursors didn't decompose below 650 °C. Most of the processes that grew the metal burn the ligands of Ru, Rh or Ir, and none confirms the model's growth from a chloride, or of a silicide or an aluminide. The model also missed our pass mark on published processes for Co, Cu, Ni, Pt, W and four nitrides, with no silicide or aluminide among them. They were listed beforehand, but the model was then changed after runs on closely related cycles, and a few weren't calculated. In rev-vdW-DF2 it grew the metal in 13 of 15 that did (7 if every adsorbate crowds every other, and 4 in RPBE), though two of those were only a Cu precursor's own decomposition. The count stayed at 13 until more of nitrogen's steps were added, which made it 14, but that came after these results had been seen, so the gain is no test. It grew the metal in just 2 of 12 more that had been set aside as poorer tests. It grew a conducting nitride in 2 of 10 that did, and only from 450 °C. Of 28 that gave an oxide, another nitride or nothing, it wrongly grew the conductor in 11 (4 with that crowding), and nothing in 14. With O₂ or O₃ as the only co-reactant, all 12 processes of Co, Cu, Ni and W really gave oxides, but it gave the metal in 7. It was off by a mean 122 K (23% of the absolute temperature; +89 K with its sign) in 11 lowest reported temperatures of growth, most of all on the nitrides, against 79 K for guessing their median. In 11 temperatures of decomposition, many only bounds and none on Cu or Ni, it was off by 264 K (51%; +264 K), or 135 K (26%; +84 K) with graphite, against 66 K. Those figures count as 650 °C the 2 that didn't grow below that, and the 7 that didn't decompose (1 with graphite)."], "members": [{"member": "Ti(C6H6)2", "note": "Perhaps lower in rev-vdW-DF2, r²SCAN+rVV10, optB88-vdW and RPBE. Any metal from the precursor by itself grows at this compound face's rates, though it would soon cover the face, so such growth may be false. The precursor's carbon has no sink in the model's main runs, so any that stays shuts the face, and limits the growth by assumption. A lack of deposition by the precursor alone, or a window's upper end, is therefore no sign that it's stable. In the other limit, if its carbon can also become graphite with no barrier, which may be too easy, the precursor alone still stops up to 650 °C in rev-vdW-DF2. Other residues, or fragments that don't reach bare C, can still shut the face, so that is no sign of stability either.", "rev-vdW-DF2": 323.0, "r²SCAN+rVV10": 323.0, "optB88-vdW": 323.0, "RPBE": 323.0}, {"member": "Ti(CH3)2Cp2", "note": "None up to 923 K in RPBE. Perhaps lower in rev-vdW-DF2, r²SCAN+rVV10 and optB88-vdW. With shared crowding, 348 K. The precursor's carbon has no sink in the model's main runs, so any that stays shuts the face, and limits the growth by assumption. A lack of deposition by the precursor alone, or a window's upper end, is therefore no sign that it's stable. In the other limit, if its carbon can also become graphite with no barrier, which may be too easy, the precursor alone still stops up to 650 °C in rev-vdW-DF2. Other residues, or fragments that don't reach bare C, can still shut the face, so that is no sign of stability either.", "rev-vdW-DF2": 323.0, "r²SCAN+rVV10": 323.0, "optB88-vdW": 323.0}, {"member": "Ti(CH3)Cl3", "note": "Perhaps lower in rev-vdW-DF2, r²SCAN+rVV10, optB88-vdW and RPBE. Any metal from the precursor by itself grows at this compound face's rates, though it would soon cover the face, so such growth may be false. The precursor's carbon has no sink in the model's main runs, so any that stays shuts the face, and limits the growth by assumption. A lack of deposition by the precursor alone, or a window's upper end, is therefore no sign that it's stable. In the other limit, if its carbon can also become graphite with no barrier, which may be too easy, the precursor alone first goes on depositing at 425 °C in rev-vdW-DF2. Only bare C atoms and chains become graphite, so any other fragments can jam the face, and delay that by over 100 K. TiCl3 leaves as fast as its vapour pressure in the model allows at 200 °C in r²SCAN+rVV10. That rate is an upper bound, and the pressure can be several powers of ten off, so any etching, onset or end of growth there is unsure. Near or below the simulated amounts of C*, DFT's layers rebuild the face or react, so their saturation is unsure, and a real face may go on reacting.", "rev-vdW-DF2": 323.0, "r²SCAN+rVV10": 323.0, "optB88-vdW": 323.0, "RPBE": 323.0}, {"member": "Ti(CH3CH(CH3)O)4", "note": "None up to 923 K in RPBE. Perhaps lower in rev-vdW-DF2, r²SCAN+rVV10 and optB88-vdW. The precursor's carbon has no sink in the model's main runs, so any that stays shuts the face, and limits the growth by assumption. A lack of deposition by the precursor alone, or a window's upper end, is therefore no sign that it's stable. In the other limit, if its carbon can also become graphite with no barrier, which may be too easy, the precursor alone still stops up to 650 °C in rev-vdW-DF2. Other residues, or fragments that don't reach bare C, can still shut the face, so that is no sign of stability either.", "rev-vdW-DF2": 323.0, "r²SCAN+rVV10": 323.0, "optB88-vdW": 323.0}, {"member": "Ti(N(CH3)2)2Cl2", "note": "Perhaps lower in rev-vdW-DF2, r²SCAN+rVV10, optB88-vdW and RPBE. Any metal from the precursor by itself grows at this compound face's rates, though it would soon cover the face, so such growth may be false. The precursor's carbon has no sink in the model's main runs, so any that stays shuts the face, and limits the growth by assumption. A lack of deposition by the precursor alone, or a window's upper end, is therefore no sign that it's stable. In the other limit, if its carbon can also become graphite with no barrier, which may be too easy, the precursor alone first goes on depositing at 300 °C in rev-vdW-DF2. Only bare C atoms and chains become graphite, so any other fragments can jam the face, and delay that by over 100 K. Near or below the simulated amounts of C*, DFT's layers rebuild the face or react, so their saturation is unsure, and a real face may go on reacting.", "rev-vdW-DF2": 323.0, "r²SCAN+rVV10": 323.0, "optB88-vdW": 323.0, "RPBE": 323.0}, {"member": "Ti(N(CH3)2)4", "note": "None up to 923 K in RPBE. Perhaps lower in rev-vdW-DF2, r²SCAN+rVV10 and optB88-vdW. The precursor's carbon has no sink in the model's main runs, so any that stays shuts the face, and limits the growth by assumption. A lack of deposition by the precursor alone, or a window's upper end, is therefore no sign that it's stable. In the other limit, if its carbon can also become graphite with no barrier, which may be too easy, the precursor alone still stops up to 650 °C in rev-vdW-DF2. Other residues, or fragments that don't reach bare C, can still shut the face, so that is no sign of stability either. Near or below the simulated amounts of C*, DFT's layers rebuild the face or react, so their saturation is unsure, and a real face may go on reacting.", "rev-vdW-DF2": 323.0, "r²SCAN+rVV10": 323.0, "optB88-vdW": 323.0}, {"member": "TiCpCl3", "note": "Perhaps lower in rev-vdW-DF2, r²SCAN+rVV10, optB88-vdW and RPBE. The precursor's carbon has no sink in the model's main runs, so any that stays shuts the face, and limits the growth by assumption. A lack of deposition by the precursor alone, or a window's upper end, is therefore no sign that it's stable. In the other limit, if its carbon can also become graphite with no barrier, which may be too easy, the precursor alone still stops up to 650 °C in rev-vdW-DF2. Other residues, or fragments that don't reach bare C, can still shut the face, so that is no sign of stability either.", "rev-vdW-DF2": 323.0, "r²SCAN+rVV10": 323.0, "optB88-vdW": 323.0, "RPBE": 323.0}], "agreement": {"margin": 25.0, "all methods but RPBE": {"on_each_member's_sign": {"agree": 7, "disagree": 0}, "on_each_pair's_order": {"agree": 0, "disagree": 0, "too_close_to_tell": 21}}, "all methods": {"on_each_member's_sign": {"agree": 7, "disagree": 0}, "on_each_pair's_order": {"agree": 0, "disagree": 0, "too_close_to_tell": 21}}, "r²SCAN+rVV10 against rev-vdW-DF2": {"on_each_member's_sign": {"agree": 7, "disagree": 0}, "on_each_pair's_order": {"agree": 0, "disagree": 0, "too_close_to_tell": 21}, "mean_difference": 0.0, "mean_absolute_difference_as_percent_of_the_mean_size": 0.0, "mean_absolute_difference_in_changes_between_members_as_percent_of_their_mean_size": null}, "optB88-vdW against rev-vdW-DF2": {"on_each_member's_sign": {"agree": 7, "disagree": 0}, "on_each_pair's_order": {"agree": 0, "disagree": 0, "too_close_to_tell": 21}, "mean_difference": 0.0, "mean_absolute_difference_as_percent_of_the_mean_size": 0.0, "mean_absolute_difference_in_changes_between_members_as_percent_of_their_mean_size": null}, "RPBE against rev-vdW-DF2": {"on_each_member's_sign": {"agree": 4, "disagree": 0}, "on_each_pair's_order": {"agree": 0, "disagree": 0, "too_close_to_tell": 6}, "mean_difference": 0.0, "mean_absolute_difference_as_percent_of_the_mean_size": 0.0, "mean_absolute_difference_in_changes_between_members_as_percent_of_their_mean_size": null}}}, {"quantity": "the lowest temperature at which the precursor by itself goes on depositing if its carbon can also become graphite with no barrier, in K", "methods_and_checks": ["Our own mean-field simulations of thermal ALD on one face of the film, every 25 °C from 50 to 650 °C, with rate constants from plane-wave DFT: rev-vdW-DF2's structures and vibrations, and each functional's single points. Doses are 10 Pa of the precursor for 2 s and 100 Pa of each co-reactant for 10 s. optB88-vdW is close kin to rev-vdW-DF2, and RPBE has no dispersion, which can give a molecule a false barrier to landing. The model has only the film's own surface and buries free carbon only where a quantity says so, so it can miss the decomposition that ends a real window. It assumes that by-products never return, so that an uphill cycle can run, that a dose of Si or B limits itself, and that just one layer of a compound film can react in a cycle, and mixes freely. It also assumes that H and a co-reactant's own species don't crowd the precursor's, though in DFT's layers they do. Many windows rest on that, so a note gives rev-vdW-DF2's value with shared crowding where it differs. Each cycle has its own list of steps, whose choice can change a carbon-bearing precursor's growth hundreds of times, and decide whether there is any. A full layer can jam, since a step's products need their whole size in it, which can give a false lack of growth. Growth can be very sensitive to those sizes: making one residue 7% smaller cut one cycle's a hundredfold, and giving fragments that differ only in H their own sizes, in place of one, moved some onsets by over 200 K, in several functionals alike. Growth counts as the film's where it's near its composition, the precursor doesn't go on depositing with its residues, and no one foreign solid stays favoured, with over one atom a nm² of its foreign elements on the face, through all the doses (in unlimited growth, the precursor's) of the last cycle, or of most of the last ones where they swing. One usually is after some dose, so a real film may be impure. Growth doesn't count as self-limited where a longer dose of the precursor, or of a co-reactant with Al or Zn, was found to raise the deposit steeply, to several layers. All four functionals put every checked deposition from a halide, a carbonyl or RuO4 too far uphill, by about half of its enthalpy's mean size, so a lack of growth, or etching, may be false even where they agree. This model missed our pass mark against published processes (70% of each outcome right, and temperatures within 50 K, better than guessing their median and 75% in order). So did an earlier version, whose cases guided its changes. It ran at its own doses, on flat faces, and is fitted to no case, but wasn't built blind to any. Growth counted, self-limited or not, at any temperature that the paper tried, unless one foreign solid stayed favoured. The figures are rev-vdW-DF2's. Its new cases are too few for a pass. Of 6 processes that grew the metal, it grew it in 3, but all of those are just old cases with one more dose. In 6 that grew an oxide or a nitride, it grew no metal, but nothing else either. For 7 precursors, its temperatures of decomposition were a mean 219 K from the published ones (42% of the absolute temperature; +162 K with its sign), or 120 K (23%; +40 K) if their carbon can become graphite, against 85 K for guessing their median. Many of the published ones are only upper bounds, and one is disputed. On the old cases, which are no test of the changes, it grew the metal in 19 of the 24 that did (RPBE in 4, and rev-vdW-DF2 in 2 if every adsorbate crowds every other), and wrongly in 3 of the 11 that didn't. It was off by 78 K (16%; +58 K) in 18 lowest reported temperatures of growth, against 47 K for guessing, and by 267 K (50%; +255 K) in 8 of decomposition, or 126 K (24%; +37 K) with graphite, against 86 K. Temperatures outside 50 to 650 °C count as those ends, and without graphite 9 of the 15 precursors didn't decompose below 650 °C. Most of the processes that grew the metal burn the ligands of Ru, Rh or Ir, and none confirms the model's growth from a chloride, or of a silicide or an aluminide. The model also missed our pass mark on published processes for Co, Cu, Ni, Pt, W and four nitrides, with no silicide or aluminide among them. They were listed beforehand, but the model was then changed after runs on closely related cycles, and a few weren't calculated. In rev-vdW-DF2 it grew the metal in 13 of 15 that did (7 if every adsorbate crowds every other, and 4 in RPBE), though two of those were only a Cu precursor's own decomposition. The count stayed at 13 until more of nitrogen's steps were added, which made it 14, but that came after these results had been seen, so the gain is no test. It grew the metal in just 2 of 12 more that had been set aside as poorer tests. It grew a conducting nitride in 2 of 10 that did, and only from 450 °C. Of 28 that gave an oxide, another nitride or nothing, it wrongly grew the conductor in 11 (4 with that crowding), and nothing in 14. With O₂ or O₃ as the only co-reactant, all 12 processes of Co, Cu, Ni and W really gave oxides, but it gave the metal in 7. It was off by a mean 122 K (23% of the absolute temperature; +89 K with its sign) in 11 lowest reported temperatures of growth, most of all on the nitrides, against 79 K for guessing their median. In 11 temperatures of decomposition, many only bounds and none on Cu or Ni, it was off by 264 K (51%; +264 K), or 135 K (26%; +84 K) with graphite, against 66 K. Those figures count as 650 °C the 2 that didn't grow below that, and the 7 that didn't decompose (1 with graphite)."], "members": [{"member": "Ti(C6H6)2", "note": "No temperature can be given in rev-vdW-DF2, r²SCAN+rVV10 and optB88-vdW. With shared crowding, 523 K. Any metal from the precursor by itself grows at this compound face's rates, though it would soon cover the face, so such growth may be false. The precursor's carbon has no sink in the model's main runs, so any that stays shuts the face, and limits the growth by assumption. A lack of deposition by the precursor alone, or a window's upper end, is therefore no sign that it's stable. In the other limit, if its carbon can also become graphite with no barrier, which may be too easy, the precursor alone still stops up to 650 °C in rev-vdW-DF2. Other residues, or fragments that don't reach bare C, can still shut the face, so that is no sign of stability either.", "RPBE": 398.0}, {"member": "Ti(CH3)2Cp2", "note": "No temperature can be given in rev-vdW-DF2, r²SCAN+rVV10, optB88-vdW and RPBE. The precursor's carbon has no sink in the model's main runs, so any that stays shuts the face, and limits the growth by assumption. A lack of deposition by the precursor alone, or a window's upper end, is therefore no sign that it's stable. In the other limit, if its carbon can also become graphite with no barrier, which may be too easy, the precursor alone still stops up to 650 °C in rev-vdW-DF2. Other residues, or fragments that don't reach bare C, can still shut the face, so that is no sign of stability either."}, {"member": "Ti(CH3)Cl3", "note": "With shared crowding, 548 K. Any metal from the precursor by itself grows at this compound face's rates, though it would soon cover the face, so such growth may be false. The precursor's carbon has no sink in the model's main runs, so any that stays shuts the face, and limits the growth by assumption. A lack of deposition by the precursor alone, or a window's upper end, is therefore no sign that it's stable. In the other limit, if its carbon can also become graphite with no barrier, which may be too easy, the precursor alone first goes on depositing at 425 °C in rev-vdW-DF2. Only bare C atoms and chains become graphite, so any other fragments can jam the face, and delay that by over 100 K. TiCl3 leaves as fast as its vapour pressure in the model allows at 200 °C in r²SCAN+rVV10. That rate is an upper bound, and the pressure can be several powers of ten off, so any etching, onset or end of growth there is unsure. Near or below the simulated amounts of C*, DFT's layers rebuild the face or react, so their saturation is unsure, and a real face may go on reacting.", "rev-vdW-DF2": 698.0, "r²SCAN+rVV10": 723.0, "optB88-vdW": 648.0, "RPBE": 598.0}, {"member": "Ti(CH3CH(CH3)O)4", "note": "No temperature can be given in rev-vdW-DF2, r²SCAN+rVV10, optB88-vdW and RPBE. The precursor's carbon has no sink in the model's main runs, so any that stays shuts the face, and limits the growth by assumption. A lack of deposition by the precursor alone, or a window's upper end, is therefore no sign that it's stable. In the other limit, if its carbon can also become graphite with no barrier, which may be too easy, the precursor alone still stops up to 650 °C in rev-vdW-DF2. Other residues, or fragments that don't reach bare C, can still shut the face, so that is no sign of stability either."}, {"member": "Ti(N(CH3)2)2Cl2", "note": "With shared crowding, 598 K. Any metal from the precursor by itself grows at this compound face's rates, though it would soon cover the face, so such growth may be false. The precursor's carbon has no sink in the model's main runs, so any that stays shuts the face, and limits the growth by assumption. A lack of deposition by the precursor alone, or a window's upper end, is therefore no sign that it's stable. In the other limit, if its carbon can also become graphite with no barrier, which may be too easy, the precursor alone first goes on depositing at 300 °C in rev-vdW-DF2. Only bare C atoms and chains become graphite, so any other fragments can jam the face, and delay that by over 100 K. Near or below the simulated amounts of C*, DFT's layers rebuild the face or react, so their saturation is unsure, and a real face may go on reacting.", "rev-vdW-DF2": 573.0, "r²SCAN+rVV10": 623.0, "optB88-vdW": 598.0, "RPBE": 673.0}, {"member": "Ti(N(CH3)2)4", "note": "No temperature can be given in rev-vdW-DF2, r²SCAN+rVV10, optB88-vdW and RPBE. The precursor's carbon has no sink in the model's main runs, so any that stays shuts the face, and limits the growth by assumption. A lack of deposition by the precursor alone, or a window's upper end, is therefore no sign that it's stable. In the other limit, if its carbon can also become graphite with no barrier, which may be too easy, the precursor alone still stops up to 650 °C in rev-vdW-DF2. Other residues, or fragments that don't reach bare C, can still shut the face, so that is no sign of stability either. Near or below the simulated amounts of C*, DFT's layers rebuild the face or react, so their saturation is unsure, and a real face may go on reacting."}, {"member": "TiCpCl3", "note": "No temperature can be given in rev-vdW-DF2, r²SCAN+rVV10, optB88-vdW and RPBE. The precursor's carbon has no sink in the model's main runs, so any that stays shuts the face, and limits the growth by assumption. A lack of deposition by the precursor alone, or a window's upper end, is therefore no sign that it's stable. In the other limit, if its carbon can also become graphite with no barrier, which may be too easy, the precursor alone still stops up to 650 °C in rev-vdW-DF2. Other residues, or fragments that don't reach bare C, can still shut the face, so that is no sign of stability either."}], "agreement": {"margin": 25.0, "all methods but RPBE": {"on_each_member's_sign": {"agree": 2, "disagree": 0}, "on_each_pair's_order": {"agree": 1, "disagree": 0}}, "all methods": {"on_each_member's_sign": {"agree": 2, "disagree": 0}, "on_each_pair's_order": {"agree": 0, "disagree": 1}}, "r²SCAN+rVV10 against rev-vdW-DF2": {"on_each_member's_sign": {"agree": 2, "disagree": 0}, "on_each_pair's_order": {"agree": 1, "disagree": 0}, "mean_difference": 37.5, "mean_absolute_difference_as_percent_of_the_mean_size": 5.9, "mean_absolute_difference_in_changes_between_members_as_percent_of_their_mean_size": 20.0}, "optB88-vdW against rev-vdW-DF2": {"on_each_member's_sign": {"agree": 2, "disagree": 0}, "on_each_pair's_order": {"agree": 1, "disagree": 0}, "mean_difference": -12.5, "mean_absolute_difference_as_percent_of_the_mean_size": 5.9, "mean_absolute_difference_in_changes_between_members_as_percent_of_their_mean_size": 60.0}, "RPBE against rev-vdW-DF2": {"on_each_member's_sign": {"agree": 2, "disagree": 0}, "on_each_pair's_order": {"agree": 0, "disagree": 1}, "mean_difference": 0.0, "mean_absolute_difference_as_percent_of_the_mean_size": 15.7, "mean_absolute_difference_in_changes_between_members_as_percent_of_their_mean_size": 160.0}}}, {"quantity": "the width of the film's window of self-limited growth up to 400 °C, in K (25 for each temperature in it)", "methods_and_checks": ["Our own mean-field simulations of thermal ALD on one face of the film, every 25 °C from 50 to 650 °C, with rate constants from plane-wave DFT: rev-vdW-DF2's structures and vibrations, and each functional's single points. Doses are 10 Pa of the precursor for 2 s and 100 Pa of each co-reactant for 10 s. optB88-vdW is close kin to rev-vdW-DF2, and RPBE has no dispersion, which can give a molecule a false barrier to landing. The model has only the film's own surface and buries free carbon only where a quantity says so, so it can miss the decomposition that ends a real window. It assumes that by-products never return, so that an uphill cycle can run, that a dose of Si or B limits itself, and that just one layer of a compound film can react in a cycle, and mixes freely. It also assumes that H and a co-reactant's own species don't crowd the precursor's, though in DFT's layers they do. Many windows rest on that, so a note gives rev-vdW-DF2's value with shared crowding where it differs. Each cycle has its own list of steps, whose choice can change a carbon-bearing precursor's growth hundreds of times, and decide whether there is any. A full layer can jam, since a step's products need their whole size in it, which can give a false lack of growth. Growth can be very sensitive to those sizes: making one residue 7% smaller cut one cycle's a hundredfold, and giving fragments that differ only in H their own sizes, in place of one, moved some onsets by over 200 K, in several functionals alike. Growth counts as the film's where it's near its composition, the precursor doesn't go on depositing with its residues, and no one foreign solid stays favoured, with over one atom a nm² of its foreign elements on the face, through all the doses (in unlimited growth, the precursor's) of the last cycle, or of most of the last ones where they swing. One usually is after some dose, so a real film may be impure. Growth doesn't count as self-limited where a longer dose of the precursor, or of a co-reactant with Al or Zn, was found to raise the deposit steeply, to several layers. All four functionals put every checked deposition from a halide, a carbonyl or RuO4 too far uphill, by about half of its enthalpy's mean size, so a lack of growth, or etching, may be false even where they agree. This model missed our pass mark against published processes (70% of each outcome right, and temperatures within 50 K, better than guessing their median and 75% in order). So did an earlier version, whose cases guided its changes. It ran at its own doses, on flat faces, and is fitted to no case, but wasn't built blind to any. Growth counted, self-limited or not, at any temperature that the paper tried, unless one foreign solid stayed favoured. The figures are rev-vdW-DF2's. Its new cases are too few for a pass. Of 6 processes that grew the metal, it grew it in 3, but all of those are just old cases with one more dose. In 6 that grew an oxide or a nitride, it grew no metal, but nothing else either. For 7 precursors, its temperatures of decomposition were a mean 219 K from the published ones (42% of the absolute temperature; +162 K with its sign), or 120 K (23%; +40 K) if their carbon can become graphite, against 85 K for guessing their median. Many of the published ones are only upper bounds, and one is disputed. On the old cases, which are no test of the changes, it grew the metal in 19 of the 24 that did (RPBE in 4, and rev-vdW-DF2 in 2 if every adsorbate crowds every other), and wrongly in 3 of the 11 that didn't. It was off by 78 K (16%; +58 K) in 18 lowest reported temperatures of growth, against 47 K for guessing, and by 267 K (50%; +255 K) in 8 of decomposition, or 126 K (24%; +37 K) with graphite, against 86 K. Temperatures outside 50 to 650 °C count as those ends, and without graphite 9 of the 15 precursors didn't decompose below 650 °C. Most of the processes that grew the metal burn the ligands of Ru, Rh or Ir, and none confirms the model's growth from a chloride, or of a silicide or an aluminide. The model also missed our pass mark on published processes for Co, Cu, Ni, Pt, W and four nitrides, with no silicide or aluminide among them. They were listed beforehand, but the model was then changed after runs on closely related cycles, and a few weren't calculated. In rev-vdW-DF2 it grew the metal in 13 of 15 that did (7 if every adsorbate crowds every other, and 4 in RPBE), though two of those were only a Cu precursor's own decomposition. The count stayed at 13 until more of nitrogen's steps were added, which made it 14, but that came after these results had been seen, so the gain is no test. It grew the metal in just 2 of 12 more that had been set aside as poorer tests. It grew a conducting nitride in 2 of 10 that did, and only from 450 °C. Of 28 that gave an oxide, another nitride or nothing, it wrongly grew the conductor in 11 (4 with that crowding), and nothing in 14. With O₂ or O₃ as the only co-reactant, all 12 processes of Co, Cu, Ni and W really gave oxides, but it gave the metal in 7. It was off by a mean 122 K (23% of the absolute temperature; +89 K with its sign) in 11 lowest reported temperatures of growth, most of all on the nitrides, against 79 K for guessing their median. In 11 temperatures of decomposition, many only bounds and none on Cu or Ni, it was off by 264 K (51%; +264 K), or 135 K (26%; +84 K) with graphite, against 66 K. Those figures count as 650 °C the 2 that didn't grow below that, and the 7 that didn't decompose (1 with graphite)."], "members": [{"member": "Ti(C6H6)2", "note": "Any metal from the precursor by itself grows at this compound face's rates, though it would soon cover the face, so such growth may be false. The precursor's carbon has no sink in the model's main runs, so any that stays shuts the face, and limits the growth by assumption. A lack of deposition by the precursor alone, or a window's upper end, is therefore no sign that it's stable. In the other limit, if its carbon can also become graphite with no barrier, which may be too easy, the precursor alone still stops up to 650 °C in rev-vdW-DF2. Other residues, or fragments that don't reach bare C, can still shut the face, so that is no sign of stability either. ", "rev-vdW-DF2": 0.0, "r²SCAN+rVV10": 0.0, "optB88-vdW": 0.0, "RPBE": 0.0}, {"member": "Ti(CH3)2Cp2", "note": "The precursor's carbon has no sink in the model's main runs, so any that stays shuts the face, and limits the growth by assumption. A lack of deposition by the precursor alone, or a window's upper end, is therefore no sign that it's stable. In the other limit, if its carbon can also become graphite with no barrier, which may be too easy, the precursor alone still stops up to 650 °C in rev-vdW-DF2. Other residues, or fragments that don't reach bare C, can still shut the face, so that is no sign of stability either.", "rev-vdW-DF2": 0.0, "r²SCAN+rVV10": 0.0, "optB88-vdW": 0.0, "RPBE": 0.0}, {"member": "Ti(CH3)Cl3", "note": "Any metal from the precursor by itself grows at this compound face's rates, though it would soon cover the face, so such growth may be false. The precursor's carbon has no sink in the model's main runs, so any that stays shuts the face, and limits the growth by assumption. A lack of deposition by the precursor alone, or a window's upper end, is therefore no sign that it's stable. In the other limit, if its carbon can also become graphite with no barrier, which may be too easy, the precursor alone first goes on depositing at 425 °C in rev-vdW-DF2. Only bare C atoms and chains become graphite, so any other fragments can jam the face, and delay that by over 100 K. TiCl3 leaves as fast as its vapour pressure in the model allows at 200 °C in r²SCAN+rVV10. That rate is an upper bound, and the pressure can be several powers of ten off, so any etching, onset or end of growth there is unsure. Near or below the simulated amounts of C*, DFT's layers rebuild the face or react, so their saturation is unsure, and a real face may go on reacting.", "rev-vdW-DF2": 0.0, "r²SCAN+rVV10": 0.0, "optB88-vdW": 0.0}, {"member": "Ti(CH3CH(CH3)O)4", "note": "The precursor's carbon has no sink in the model's main runs, so any that stays shuts the face, and limits the growth by assumption. A lack of deposition by the precursor alone, or a window's upper end, is therefore no sign that it's stable. In the other limit, if its carbon can also become graphite with no barrier, which may be too easy, the precursor alone still stops up to 650 °C in rev-vdW-DF2. Other residues, or fragments that don't reach bare C, can still shut the face, so that is no sign of stability either.", "rev-vdW-DF2": 0.0, "r²SCAN+rVV10": 0.0, "optB88-vdW": 0.0, "RPBE": 0.0}, {"member": "Ti(N(CH3)2)2Cl2", "note": "With shared crowding, 25 K. Any metal from the precursor by itself grows at this compound face's rates, though it would soon cover the face, so such growth may be false. The precursor's carbon has no sink in the model's main runs, so any that stays shuts the face, and limits the growth by assumption. A lack of deposition by the precursor alone, or a window's upper end, is therefore no sign that it's stable. In the other limit, if its carbon can also become graphite with no barrier, which may be too easy, the precursor alone first goes on depositing at 300 °C in rev-vdW-DF2. Only bare C atoms and chains become graphite, so any other fragments can jam the face, and delay that by over 100 K. Near or below the simulated amounts of C*, DFT's layers rebuild the face or react, so their saturation is unsure, and a real face may go on reacting.", "rev-vdW-DF2": 0.0, "r²SCAN+rVV10": 0.0, "optB88-vdW": 0.0, "RPBE": 0.0}, {"member": "Ti(N(CH3)2)4", "note": "The precursor's carbon has no sink in the model's main runs, so any that stays shuts the face, and limits the growth by assumption. A lack of deposition by the precursor alone, or a window's upper end, is therefore no sign that it's stable. In the other limit, if its carbon can also become graphite with no barrier, which may be too easy, the precursor alone still stops up to 650 °C in rev-vdW-DF2. Other residues, or fragments that don't reach bare C, can still shut the face, so that is no sign of stability either. Near or below the simulated amounts of C*, DFT's layers rebuild the face or react, so their saturation is unsure, and a real face may go on reacting.", "rev-vdW-DF2": 0.0, "r²SCAN+rVV10": 0.0, "optB88-vdW": 0.0, "RPBE": 0.0}, {"member": "TiCl4", "note": "TiCl3 leaves as fast as its vapour pressure in the model allows at 225 °C in optB88-vdW. That rate is an upper bound, and the pressure can be several powers of ten off, so any etching, onset or end of growth there is unsure. Up to 400 °C the film is etched as TiCl3 in only some functionals (350 to 400 °C in RPBE), so that may be their error.", "rev-vdW-DF2": 0.0, "r²SCAN+rVV10": 0.0, "optB88-vdW": 0.0, "RPBE": 0.0}, {"member": "TiCpCl3", "note": "The precursor's carbon has no sink in the model's main runs, so any that stays shuts the face, and limits the growth by assumption. A lack of deposition by the precursor alone, or a window's upper end, is therefore no sign that it's stable. In the other limit, if its carbon can also become graphite with no barrier, which may be too easy, the precursor alone still stops up to 650 °C in rev-vdW-DF2. Other residues, or fragments that don't reach bare C, can still shut the face, so that is no sign of stability either.", "rev-vdW-DF2": 0.0, "r²SCAN+rVV10": 0.0, "optB88-vdW": 0.0, "RPBE": 0.0}, {"member": "TiF4", "note": "TiF3 leaves as fast as its vapour pressure in the model allows at 375 to 450 °C in r²SCAN+rVV10; 325 to 375 °C in optB88-vdW. That rate is an upper bound, and the pressure can be several powers of ten off, so any etching, onset or end of growth there is unsure.", "rev-vdW-DF2": 0.0, "r²SCAN+rVV10": 0.0, "optB88-vdW": 0.0, "RPBE": 0.0}, {"member": "TiI4", "note": "Up to 400 °C the film is etched as TiI3 (which is assumed to be as volatile as TiBr3) in only some functionals (400 °C in RPBE), so that may be their error.", "rev-vdW-DF2": 0.0, "r²SCAN+rVV10": 0.0, "optB88-vdW": 0.0, "RPBE": 0.0}]}]}